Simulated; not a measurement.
{"formula": "Nb4BBi2", "space_group": "I4/m", "property": "orbital make-up of the electronic states", "method": {"name": "r²SCAN, with Löwdin's projections of the states", "program": "our DFT code", "known_error": "In our tests on 61 crystals, our DFT code and VASP agreed within 0.05 eV on a centre and 1 point on a share nine times in ten, but another choice of orbitals often changes a share by 10 to 60% of itself, and typically moves a centre by 0.1 eV, or by 0.3 for an early metal's d and 0.7 for a metal's p."}, "notes": ["Our DFT code projects the states on free atoms' orbitals, made orthogonal by Löwdin's method, and our own script averages over energy, so counts and shares are approximate.", "A shell's centre is the mean energy of the middle 80% of its filled states, over all its element's atoms, and its marks are the means around their 10% and 90% points. Its count includes its share of the bonds, so a formally empty shell has one too.", "Energies are from the Fermi level, and states are counted down to −17 eV. A shell may have gaps between its marks, so its centre is a mean and needn't be a level. Weight in a distant band can pull a mark far out, and the centre too.", "Densities of states are of both spins, and are converged to about 5%, except beside narrow peaks and in dips. Those at the Fermi level are averaged over about 0.1 eV, so beside a steep edge they take in its tail.", "The rest of the states lies in shells that aren't named, such as most elements' outer s, or in no orbital, as between the atoms. Most metals' empty p shells aren't projected on, so their neighbours' counts and shares take in part of that weight.", "These states are calculated without spin–orbit coupling, which would split Bi 6p."], "structure": {"cell": {"a": 10.593, "c": 4.777}, "sites": [["Nb", "8h", 0.0772, 0.1827, 0], ["Nb", "8h", 0.3136, 0.4211, 0], ["B", "4e", 0, 0, 0.2749], ["Bi", "8h", 0.1385, 0.6378, 0]], "relaxed_in": "r²SCAN", "starting_structure": "a guess, made by putting other elements into another crystal's structure, and relaxing or resizing it with learned potentials"}, "values": {"filled_shells": {"Nb 4d": {"electrons_per_atom": 4.3, "centre_eV": -2.52, "lower_mark_eV": -5.7, "upper_mark_eV": -0.8}, "B 2p": {"electrons_per_atom": 2.4, "centre_eV": -3.78, "lower_mark_eV": -6.5, "upper_mark_eV": -2.2}, "Bi 6s": {"electrons_per_atom": 1.6, "centre_eV": -11.6, "lower_mark_eV": -12.4, "upper_mark_eV": -7.1}, "Bi 6p": {"electrons_per_atom": 3.4, "centre_eV": -3.33, "lower_mark_eV": -5.3, "upper_mark_eV": -1.1}}, "states_at_the_fermi_level_per_eV_per_atom": 0.31, "mean_states_per_eV_per_atom_in_ranges_from_the_fermi_level": {"−1.5 to 0 eV": 0.55, "−0.3 to 0 eV": 0.33, "0 to 0.3 eV": 0.49, "0 to 1.5 eV": 0.62}, "shares_at_the_fermi_level_percent": {"Nb 4d": 77, "Bi 6p": 15, "B 2p": 2, "Bi 6s": 2, "the rest": 5}, "states_at_the_fermi_level_per_eV_per_atom_of_its_element": {"Nb 4d": 0.41, "B 2p": 0.044, "Bi 6s": 0.021, "Bi 6p": 0.16}}, "ground_state": {"method": "r²SCAN", "program": "our DFT code", "energy_above_hull_meV_per_atom": 10, "magnetic_order": "none"}, "notes_on_the_results": {"notes": ["Within 1.5 eV of the Fermi level the density of states, per eV and atom and averaged over about 0.1 eV, is highest (1.07) at −1.45 eV. Within 1.5 eV of the Fermi level it is lowest (0.29) at −0.10 eV."]}, "run_times": {"this_property": ["Our DFT code, r²SCAN single point with density of states (14 atoms, 8×8×8 k-mesh, 15×15×15 k-mesh for the density of states): 71 s on 16 vCPUs (AMD EPYC)."]}}